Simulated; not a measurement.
{"formula": "Ra2ZnTeO6", "space_group": "Fm-3m", "property": "band gap", "method": {"name": "HSE06, without phonons or spin–orbit coupling, but for the values that name the coupling", "program": "dft", "known_error": "In our tests on 31 oxides and halides of Zn, Cd, Ga, In, Ge, Sn or Sb, HSE06's gap was nearly always narrower than the measured one, by 0.55 eV on average."}, "notes": ["The change that spin–orbit coupling makes to the gap is from HSE06 made self-consistent with it.", "The remaining notes are on the crystal's structure and ground state.", "Nearly all the compounds of Ra from which the hull is built are copies of like elements' compounds, so a missing competing phase is likelier than usual."], "structure": {"cell": {"a": 8.279}, "sites": [["Ra", "8c", 0.25, 0.25, 0.25], ["Zn", "4a", 0, 0, 0], ["Te", "4b", 0.5, 0.5, 0.5], ["O", "24e", 0.2638, 0, 0]], "relaxed_in": "r²SCAN", "starting_structure": "a guess, made by putting other elements into another crystal's structure, with its cell estimated from like compounds, by learned potentials and a fit to DFT's volumes"}, "values": {"band_gap_eV": 2.24, "gap_type": "direct", "valence_top_at": "Γ", "conduction_bottom_at": "Γ", "least_direct_gap_eV": 2.24, "band_gap_with_spin_orbit_eV": 2.24, "least_direct_gap_with_spin_orbit_eV": 2.24}, "ground_state": {"method": "r²SCAN", "program": "dft", "energy_above_hull_meV_per_atom": 0, "band_gap_eV": 1.18, "band_gap_with_spin_orbit_eV": 1.19, "magnetic_order": "none"}, "run_times": {"this_property": ["HSE06 single point with band energies (10 atoms, 5×5×5 k-mesh, bands at 3 k-points): 12 s on 16 vCPUs (AMD EPYC).", "HSE06 single point (10 atoms, 3×3×3 k-mesh): 10 s on 16 vCPUs (Intel Xeon).", "HSE06+SOC single point (10 atoms, 3×3×3 k-mesh): 2.0 min on 16 vCPUs (Intel Xeon).", "Together these used 38 vCPU-minutes."]}}